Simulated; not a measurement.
{"material": "C2/m NbSb₂(001) on Cmc2₁ SrBi₂Ta₂O₉(100)", "family": "metals on semiconductors and insulators", "design": {"substrate": "SrBi2Ta2O9", "film": "NbSb2", "fit": 1}, "method": "One abrupt interface between two stoichiometric slabs in vacuum, at 0 K, with the film strained to the substrate. Indices are on the axes of each space group's standard setting. Each crystal was relaxed beforehand in r²SCAN+rVV10 in VASP. The learned potential PET-MAD ranked its faces and endings, and with D3 chose the arrangement, and but for magnetic metals and some other magnets set the film's thinning and inner displacements and each slab's far face, which DFT holds as they are. r²SCAN+rVV10 in our DFT code (PAW, 480 eV, dipole correction) relaxed up to 6 Å on each side of the interface, and the same atoms of each slab alone, for up to three pairs of endings. The values are those of the pair with the highest work of separation less the cost of its two cuts, which is the potential's less what the bare slabs gain in DFT. Band edges are those of the unstrained bulk crystals in HSE06, plus any spin–orbit shift from r²SCAN in VASP, lined up by the atoms' potentials in each slab's middle, and followed to the interface along any field there.", "check_against_measurements": {"summary": "The barriers were compared with published measurements on 249 pairs, whatever face was measured and with a pair's two barriers related by its measured gap, and were 0.45 eV off for electrons and 0.53 for holes (root mean square), with the largest misses on wide gaps. Their differences between two substrates under one metal beat predicting none, though for electrons only narrowly without the gaps of over 5 eV, but those between two metals on one substrate didn't: they were 0.44 eV off against 0.38, though 70% of those measured at 0.2 eV or more had the right sign. The works were compared with those of 62 pairs, mostly from liquid drops on ceramics or glass and then raised by 28% (the median by which the solid metals' calculated surface energies exceed their liquids' measured surface tensions), and were 0.76 J/m² too high on average, most of all on nitrides, SiC and diamond, and their differences were worse than predicting none (1.04 against 0.54 J/m²). The dipole is unchecked. Where two metals' barriers were calculated to differ by 0.65 eV or more, the measured difference was typically a third of that, so a ranking of metals is the calculation's, and may not hold in real contacts. The 25 electron barriers that were calculated at 0.6 eV or less, with 1.5 eV or more for holes, were 0.5 eV too low on average. About a fifth of the library was added after this comparison: most of its magnets, ordered alloys and semimetals, every crystal of over 24 atoms, and those with Pr, Nd or a noble gas. Eleven electron barriers with those metals, seven of them Cr's, were then 0.77 eV off, or 0.43 without Cr on BN, which was 2.2 eV too low. Three more were stopped unfinished.", "properties": {"electron barrier": {"bar": "missed, with an error in a change of substrate of 0.63 eV, against a bar of 0.40 and 1.31 for predicting no change", "least_change_taken_as_resolved": "0.65 eV"}, "hole barrier": {"bar": "missed, with an error in a change of substrate of 0.80 eV, against a bar of 0.40 and 1.71 for predicting no change", "least_change_taken_as_resolved": "0.8 eV"}}, "failed": {"a barrier's change between two metals on one substrate": "an error of 0.44 eV, against a bar of 0.40 and 0.38 for predicting no change", "work of separation": "an error in a change of 1.04 J/m², against a bar of 0.45 and 0.54 for predicting no change"}}, "known_limit": "Against measurements of liquid metals on crystals with a gap, this method's works of separation did worse than predicting no change. They are those of ideal, clean faces, and can be many times the measured ones, above all on diamond, SiC and nitrides. Our DFT code often warns that a k-mesh, which is shifted off Γ, lacks the crystal's symmetry. For 107 bulk crystals with that warning, the HSE06 gaps were within 0.1 eV of VASP's. Its effect on the slabs is untested.", "warnings": ["Only those faces of SrBi₂Ta₂O₉ that have small cells were tried, so it may have one of lower energy.", "Nothing tests how far the two crystals would react in time, or whether this interface could be grown. Other faces, endings or oxygen contents can give very different values."], "caution": "Some of these results are doubtful; see the notes after them.", "substrate": {"formula": "SrBi2Ta2O9", "space_group": "Cmc2_1", "lattice_lengths_A": [24.755, 5.533, 5.518], "face": "(100)", "cells_in_the_ending": 1, "outer_planes_before_relaxing": "O₂, Bi₂ at 1.3 Å, O₂ at 2.3 Å (the cut goes through a plane of O₄, and leaves it partly filled, with O₂)", "on_the_relaxed_bare_face": "each element's outermost atom lies at a depth of 0.0 Å for O, 1.1 Å for Bi, 4.2 Å for Ta and 6.3 Å for Sr", "hse06_gap_eV": 3.74, "r2scan_rvv10_gap_without_spin_orbit_coupling_eV": 2.9, "spin_orbit_coupling_included": true, "bare_ionisation_energy_eV": 8.6, "bare_electron_affinity_eV": 4.87}, "film": {"formula": "NbSb2", "space_group": "C2/m", "lattice_lengths_A": [10.262, 3.658, 8.371], "face": "(001)", "cells_in_the_ending": 1, "outer_planes_before_relaxing": "Nb, Sb at 0.6 Å, Sb at 2.2 Å, Nb at 2.8 Å", "on_the_relaxed_bare_face": "each element's outermost atom lies at a depth of 0.0 Å for Sb and 0.1 Å for Nb", "note": "The lattice lengths are the unstrained crystal's, and the bare levels the strained film's.", "bare_work_function_eV": 3.86}, "fit": "5 cells of NbSb₂(001) on 3 of SrBi₂Ta₂O₉(100), with [110] along [001], in 91.6 Å² and 228 atoms; the film is strained by +2.1% and −4.4% in the plane and +1.0% along its normal", "values": {"electron_barrier_eV": 0.62, "hole_barrier_eV": 3.12, "work_of_separation_J_per_m2": 2.63, "shortest_distance_across_A": 1.8, "interface_dipole_eV": -1.63}, "standard_errors": {}, "definitions": {"electron_barrier_eV": "The substrate's conduction edge less the Fermi level.", "hole_barrier_eV": "The Fermi level less the substrate's valence edge.", "work_of_separation_J_per_m2": "The energy to part the interface into two relaxed slabs, with the film still strained.", "shortest_distance_across_A": "The shortest distance between an atom of the substrate and one of the film.", "interface_dipole_eV": "How far joining raises the film's levels against the substrate's, from where a common vacuum level puts them."}, "search": ["the learned potential PET-MAD, with D3's dispersion, relaxed 48 placings of 3 pairs of endings, and has a work of separation of 2.66 J/m² for this one", "SrBi₂Ta₂O₉ ends, before relaxing and in one cell of its face, in O₂, Bi₂ at 1.3 Å, O₂ at 2.3 Å (the cut goes through a plane of O₄, and leaves it partly filled, with O₂)", "NbSb₂ ends, before relaxing and in one cell of its face, in Nb, Sb at 0.6 Å, Sb at 2.2 Å, Nb at 2.8 Å"], "other_endings": [], "bonding": "shortest distance across 1.80 Å (Nb–O, the film's atom first); contacts within 1.17 times their covalent radii and 0.7 Å of both atoms' shortest: Nb–O 9.8 per nm² at 1.80–2.11 Å, Sb–Bi 1.1 per nm² at 3.08 Å", "structure": {"cell_A": [[5.518, 0.0, 0.0], [0.0, 16.599, 0.0], [0.0, 0.0, 53.76]], "symbols": "O O Bi Bi O O Ta Ta O O O O Sr Sr O O O O O O Ta Ta O O Bi Bi O O O O Bi Bi O O Ta Ta O O O O Sr Sr O O O O Ta Ta O O O O Bi Bi O O O O Bi Bi O O Ta Ta O O O O Sr Sr O O O O O O Ta Ta O O Bi Bi O O O O Bi Bi O O Ta Ta O O O O Sr Sr O O O O Ta Ta O O O O Bi Bi O O O O Bi Bi O O Ta Ta O O O O Sr Sr O O O O O O Ta Ta O O Bi Bi O O O O Bi Bi O O Ta Ta O O O O Sr Sr O O O O Ta Ta O O O O Bi Bi O O Sb Sb Nb Sb Sb Nb Sb Sb Nb Sb Sb Nb Sb Sb Nb Sb Sb Nb Sb Sb Nb Sb Sb Nb Sb Sb Nb Sb Sb Nb Sb Sb Nb Sb Sb Nb Sb Sb Nb Sb Sb Nb Sb Sb Nb Sb Sb Nb Sb Sb Nb Sb Sb Nb Sb Sb Nb Sb Sb Nb", "substrate_atoms": 168, "positions_from_the_learned_potential_A": [[1.39, 0.34, 7.24], [4.15, 5.21, 7.24], [5.3, 0.95, 8.35], [2.54, 4.6, 8.34], [2.87, 0.78, 9.65], [0.11, 4.76, 9.65], [2.83, 1.35, 11.45], [0.07, 4.18, 11.45], [4.29, 2.71, 11.39], [1.53, 2.82, 11.4], [1.44, 0.04, 11.91], [4.2, 5.49, 11.91], [2.79, 4.14, 13.53], [0.03, 1.39, 13.53], [0.13, 3.92, 13.53], [2.89, 1.61, 13.53], [4.17, 5.45, 15.24], [1.41, 0.08, 15.24], [1.6, 2.88, 15.63], [4.36, 2.65, 15.63], [0.07, 4.16, 15.63], [2.83, 1.37, 15.63], [0.15, 4.5, 17.48], [2.91, 1.03, 17.48], [2.55, 4.32, 18.48], [5.3, 1.22, 18.48], [1.3, 2.82, 19.69], [4.06, 2.71, 19.69], [4.06, 5.48, 19.75], [1.3, 0.05, 19.75], [5.3, 3.98, 20.96], [2.55, 1.55, 20.96], [2.91, 3.8, 21.96], [0.15, 1.73, 21.96], [2.83, 4.14, 23.81], [0.07, 1.39, 23.81], [4.36, 5.42, 23.81], [1.6, 0.12, 23.81], [1.41, 2.85, 24.2], [4.17, 2.68, 24.2], [2.79, 1.37, 25.91], [0.03, 4.16, 25.91], [0.13, 1.16, 25.91], [2.89, 4.38, 25.91], [4.19, 2.75, 27.6], [1.42, 2.82, 27.57], [0.09, 1.37, 27.99], [2.83, 4.11, 27.97], [1.55, 0.05, 28.07], [4.31, 5.48, 28.06], [5.48, 1.82, 29.81], [2.69, 3.8, 29.85], [3.05, 2.08, 31.34], [5.51, 3.95, 30.59], [5.05, 0.87, 32.59], [1.17, 3.09, 32.14], [1.39, 5.88, 7.24], [4.15, 10.75, 7.24], [5.3, 6.48, 8.35], [2.54, 10.13, 8.34], [2.87, 6.31, 9.65], [0.11, 10.29, 9.65], [2.83, 6.89, 11.45], [0.07, 9.71, 11.45], [4.29, 8.24, 11.39], [1.53, 8.35, 11.4], [1.44, 5.57, 11.91], [4.2, 11.02, 11.91], [2.79, 9.67, 13.53], [0.03, 6.92, 13.53], [0.13, 9.46, 13.53], [2.89, 7.14, 13.53], [4.17, 10.98, 15.24], [1.41, 5.62, 15.24], [1.6, 8.42, 15.63], [4.36, 8.18, 15.63], [0.07, 9.69, 15.63], [2.83, 6.91, 15.63], [0.15, 10.03, 17.48], [2.91, 6.57, 17.48], [2.55, 9.85, 18.48], [5.3, 6.75, 18.48], [1.3, 8.35, 19.69], [4.06, 8.25, 19.69], [4.06, 11.01, 19.75], [1.3, 5.59, 19.75], [5.3, 9.52, 20.96], [2.55, 7.08, 20.96], [2.91, 9.33, 21.96], [0.15, 7.27, 21.96], [2.83, 9.67, 23.81], [0.07, 6.93, 23.81], [4.36, 10.95, 23.81], [1.6, 5.65, 23.81], [1.41, 8.38, 24.2], [4.17, 8.22, 24.2], [2.79, 6.91, 25.91], [0.03, 9.69, 25.91], [0.13, 6.69, 25.91], [2.89, 9.91, 25.91], [4.2, 8.24, 27.59], [1.43, 8.35, 27.48], [0.07, 6.95, 27.94], [2.81, 9.67, 27.98], [1.58, 5.63, 27.98], [4.28, 10.99, 28.01], [0.36, 7.32, 29.79], [2.75, 9.01, 29.76], [2.33, 6.99, 30.52], [0.45, 10.11, 31.08], [0.87, 5.71, 31.87], [2.03, 7.85, 32.49], [1.39, 11.41, 7.24], [4.15, 16.28, 7.24], [5.3, 12.02, 8.35], [2.54, 15.66, 8.34], [2.87, 11.84, 9.65], [0.11, 15.82, 9.65], [2.83, 12.42, 11.45], [0.07, 15.24, 11.45], [4.29, 13.78, 11.39], [1.53, 13.89, 11.4], [1.44, 11.11, 11.91], [4.2, 16.56, 11.91], [2.79, 15.21, 13.53], [0.03, 12.46, 13.53], [0.13, 14.99, 13.53], [2.89, 12.68, 13.53], [4.17, 16.51, 15.24], [1.41, 11.15, 15.24], [1.6, 13.95, 15.63], [4.36, 13.71, 15.63], [0.07, 15.23, 15.63], [2.83, 12.44, 15.63], [0.15, 15.57, 17.48], [2.91, 12.1, 17.48], [2.55, 15.38, 18.48], [5.3, 12.28, 18.48], [1.3, 13.89, 19.69], [4.06, 13.78, 19.69], [4.06, 16.54, 19.75], [1.3, 11.12, 19.75], [5.3, 15.05, 20.96], [2.55, 12.62, 20.96], [2.91, 14.87, 21.96], [0.15, 12.8, 21.96], [2.83, 15.21, 23.81], [0.07, 12.46, 23.81], [4.36, 16.48, 23.81], [1.6, 11.18, 23.81], [1.41, 13.92, 24.2], [4.17, 13.75, 24.2], [2.79, 12.44, 25.91], [0.03, 15.22, 25.91], [0.13, 12.22, 25.91], [2.89, 15.44, 25.91], [4.2, 13.77, 27.53], [1.44, 13.88, 27.7], [0.05, 12.45, 28.0], [2.86, 15.19, 28.02], [1.52, 11.11, 28.02], [4.33, 16.54, 27.9], [5.45, 12.92, 29.84], [3.27, 14.97, 29.83], [3.18, 11.2, 31.65], [5.31, 14.86, 30.66], [4.21, 14.69, 32.53], [1.51, 13.81, 32.12], [3.29, 1.82, 46.52], [1.69, 4.2, 45.83], [2.13, 2.2, 43.84], [4.83, 3.15, 43.26], [2.08, 4.06, 41.62], [3.66, 1.7, 41.02], [5.1, 3.08, 39.0], [2.19, 2.16, 38.54], [3.7, 3.57, 36.47], [0.88, 4.49, 35.74], [2.41, 2.01, 34.46], [5.22, 2.67, 33.52], [4.39, 5.14, 46.52], [2.79, 7.52, 45.83], [3.24, 5.52, 43.84], [0.41, 6.47, 43.26], [3.18, 7.38, 41.62], [4.77, 5.02, 41.02], [0.69, 6.4, 39.0], [3.3, 5.48, 38.54], [4.77, 6.82, 36.49], [1.94, 7.8, 36.0], [3.7, 5.33, 34.11], [0.88, 6.45, 33.58], [5.5, 8.46, 46.52], [3.9, 10.84, 45.83], [4.34, 8.84, 43.84], [1.52, 9.79, 43.26], [4.28, 10.7, 41.62], [0.35, 8.34, 41.02], [1.79, 9.72, 39.0], [4.4, 8.8, 38.54], [0.33, 10.16, 36.49], [3.04, 11.14, 35.79], [4.64, 8.69, 34.27], [1.82, 9.52, 33.66], [1.08, 11.78, 46.52], [5.0, 14.16, 45.83], [5.44, 12.16, 43.84], [2.62, 13.11, 43.26], [5.39, 14.02, 41.62], [1.46, 11.66, 41.02], [2.9, 13.04, 39.0], [5.5, 12.12, 38.54], [1.44, 13.45, 36.48], [4.09, 14.4, 36.0], [0.19, 11.99, 34.28], [2.79, 13.47, 33.32], [2.19, 15.1, 46.52], [0.58, 0.88, 45.83], [1.03, 15.48, 43.84], [3.73, 16.43, 43.26], [0.97, 0.74, 41.62], [2.56, 14.98, 41.02], [4.0, 16.36, 39.0], [1.09, 15.43, 38.54], [2.56, 0.2, 36.6], [5.23, 1.18, 36.04], [1.27, 15.47, 34.52], [4.07, 16.29, 33.84]], "relaxed_positions_A": [[1.39, 0.34, 7.24], [4.15, 5.21, 7.24], [5.3, 0.95, 8.35], [2.54, 4.6, 8.34], [2.87, 0.78, 9.65], [0.11, 4.76, 9.65], [2.83, 1.35, 11.45], [0.07, 4.18, 11.45], [4.29, 2.71, 11.39], [1.53, 2.82, 11.4], [1.44, 0.04, 11.91], [4.2, 5.49, 11.91], [2.79, 4.14, 13.53], [0.03, 1.39, 13.53], [0.13, 3.92, 13.53], [2.89, 1.61, 13.53], [4.17, 5.45, 15.24], [1.41, 0.08, 15.24], [1.6, 2.88, 15.63], [4.36, 2.65, 15.63], [0.07, 4.16, 15.63], [2.83, 1.37, 15.63], [0.15, 4.5, 17.48], [2.91, 1.03, 17.48], [2.55, 4.32, 18.48], [5.3, 1.22, 18.48], [1.3, 2.82, 19.69], [4.06, 2.71, 19.69], [4.06, 5.48, 19.75], [1.3, 0.05, 19.75], [5.3, 3.98, 20.96], [2.55, 1.55, 20.96], [2.91, 3.8, 21.96], [0.15, 1.73, 21.96], [2.83, 4.14, 23.81], [0.07, 1.39, 23.81], [4.36, 5.42, 23.81], [1.6, 0.12, 23.81], [1.41, 2.85, 24.2], [4.17, 2.68, 24.2], [2.79, 1.37, 25.91], [0.03, 4.16, 25.91], [0.13, 1.16, 25.91], [2.89, 4.38, 25.91], [4.18, 2.76, 27.64], [1.42, 2.8, 27.56], [0.1, 1.36, 28.02], [2.83, 4.12, 27.95], [1.54, 0.04, 28.07], [4.27, 5.49, 28.08], [5.51, 1.86, 29.82], [2.42, 3.92, 29.85], [3.16, 1.94, 31.51], [5.83, 4.01, 30.52], [4.97, 0.84, 32.6], [1.02, 3.02, 32.2], [1.39, 5.88, 7.24], [4.15, 10.75, 7.24], [5.3, 6.48, 8.35], [2.54, 10.13, 8.34], [2.87, 6.31, 9.65], [0.11, 10.29, 9.65], [2.83, 6.89, 11.45], [0.07, 9.71, 11.45], [4.29, 8.24, 11.39], [1.53, 8.35, 11.4], [1.44, 5.57, 11.91], [4.2, 11.02, 11.91], [2.79, 9.67, 13.53], [0.03, 6.92, 13.53], [0.13, 9.46, 13.53], [2.89, 7.14, 13.53], [4.17, 10.98, 15.24], [1.41, 5.62, 15.24], [1.6, 8.42, 15.63], [4.36, 8.18, 15.63], [0.07, 9.69, 15.63], [2.83, 6.91, 15.63], [0.15, 10.03, 17.48], [2.91, 6.57, 17.48], [2.55, 9.85, 18.48], [5.3, 6.75, 18.48], [1.3, 8.35, 19.69], [4.06, 8.25, 19.69], [4.06, 11.01, 19.75], [1.3, 5.59, 19.75], [5.3, 9.52, 20.96], [2.55, 7.08, 20.96], [2.91, 9.33, 21.96], [0.15, 7.27, 21.96], [2.83, 9.67, 23.81], [0.07, 6.93, 23.81], [4.36, 10.95, 23.81], [1.6, 5.65, 23.81], [1.41, 8.38, 24.2], [4.17, 8.22, 24.2], [2.79, 6.91, 25.91], [0.03, 9.69, 25.91], [0.13, 6.69, 25.91], [2.89, 9.91, 25.91], [4.2, 8.25, 27.61], [1.44, 8.34, 27.49], [0.09, 6.95, 27.94], [2.82, 9.67, 28.0], [1.52, 5.58, 27.85], [4.28, 11.0, 28.01], [0.49, 7.18, 29.79], [2.74, 9.02, 29.78], [2.45, 7.02, 30.63], [0.44, 10.08, 31.16], [1.05, 5.69, 31.92], [2.0, 7.93, 32.53], [1.39, 11.41, 7.24], [4.15, 16.28, 7.24], [5.3, 12.02, 8.35], [2.54, 15.66, 8.34], [2.87, 11.84, 9.65], [0.11, 15.82, 9.65], [2.83, 12.42, 11.45], [0.07, 15.24, 11.45], [4.29, 13.78, 11.39], [1.53, 13.89, 11.4], [1.44, 11.11, 11.91], [4.2, 16.56, 11.91], [2.79, 15.21, 13.53], [0.03, 12.46, 13.53], [0.13, 14.99, 13.53], [2.89, 12.68, 13.53], [4.17, 16.51, 15.24], [1.41, 11.15, 15.24], [1.6, 13.95, 15.63], [4.36, 13.71, 15.63], [0.07, 15.23, 15.63], [2.83, 12.44, 15.63], [0.15, 15.57, 17.48], [2.91, 12.1, 17.48], [2.55, 15.38, 18.48], [5.3, 12.28, 18.48], [1.3, 13.89, 19.69], [4.06, 13.78, 19.69], [4.06, 16.54, 19.75], [1.3, 11.12, 19.75], [5.3, 15.05, 20.96], [2.55, 12.62, 20.96], [2.91, 14.87, 21.96], [0.15, 12.8, 21.96], [2.83, 15.21, 23.81], [0.07, 12.46, 23.81], [4.36, 16.48, 23.81], [1.6, 11.18, 23.81], [1.41, 13.92, 24.2], [4.17, 13.75, 24.2], [2.79, 12.44, 25.91], [0.03, 15.22, 25.91], [0.13, 12.22, 25.91], [2.89, 15.44, 25.91], [4.21, 13.78, 27.53], [1.44, 13.88, 27.7], [0.06, 12.46, 28.02], [2.87, 15.18, 28.04], [1.51, 11.1, 28.01], [4.3, 16.56, 27.9], [5.44, 12.93, 29.85], [3.29, 14.94, 29.83], [3.2, 11.28, 31.61], [5.32, 14.84, 30.75], [4.15, 14.68, 32.55], [1.41, 13.82, 32.22], [3.31, 1.81, 46.56], [1.71, 4.19, 45.87], [2.15, 2.19, 43.89], [4.85, 3.14, 43.3], [2.09, 4.05, 41.67], [3.68, 1.69, 41.07], [5.12, 3.07, 39.05], [2.21, 2.14, 38.58], [3.7, 3.55, 36.52], [0.87, 4.5, 35.76], [2.39, 2.02, 34.5], [5.17, 2.66, 33.62], [4.41, 5.13, 46.56], [2.81, 7.51, 45.87], [3.25, 5.51, 43.89], [0.43, 6.46, 43.3], [3.2, 7.37, 41.67], [4.78, 5.01, 41.07], [0.71, 6.38, 39.05], [3.31, 5.46, 38.58], [4.78, 6.83, 36.54], [1.97, 7.82, 36.02], [3.74, 5.31, 34.16], [0.93, 6.52, 33.62], [5.51, 8.45, 46.56], [3.91, 10.83, 45.87], [4.36, 8.83, 43.89], [1.54, 9.78, 43.3], [4.3, 10.69, 41.67], [0.37, 8.33, 41.07], [1.81, 9.7, 39.05], [4.42, 8.78, 38.58], [0.31, 10.15, 36.54], [3.01, 11.13, 35.91], [4.65, 8.71, 34.29], [1.85, 9.65, 33.73], [1.1, 11.77, 46.56], [5.02, 14.15, 45.87], [5.46, 12.15, 43.89], [2.64, 13.1, 43.3], [5.4, 14.01, 41.67], [1.47, 11.65, 41.07], [2.91, 13.02, 39.05], [5.52, 12.1, 38.58], [1.43, 13.46, 36.55], [4.09, 14.37, 36.04], [0.14, 11.99, 34.33], [2.73, 13.42, 33.39], [2.2, 15.09, 46.56], [0.6, 0.87, 45.87], [1.05, 15.47, 43.89], [3.74, 16.42, 43.3], [0.99, 0.73, 41.67], [2.58, 14.97, 41.07], [4.02, 16.34, 39.05], [1.11, 15.42, 38.58], [2.56, 0.21, 36.64], [5.22, 1.17, 36.1], [1.23, 15.5, 34.56], [3.98, 16.25, 33.87]], "largest_force_eV_per_A": 0.073}, "notes_on_the_results": {"warnings": ["SrBi₂Ta₂O₉'s bare levels, and so the dipole, are those of its partly filled plane, and may be far from a real surface's. So may the line-up, where the crystals hardly bond.", "NbSb₂ has few states at its Fermi level, which its faces, strain or doping can therefore move, and it's calculated without spin–orbit coupling.", "The joined cell has rearranged, moving an atom of O in SrBi₂Ta₂O₉ by 3.6 Å, and another search could end elsewhere.", "The crystals have begun to react or mix, and the values include that. These atoms have lost at least half of their shortest bonds to their own crystal, and are bonded to the other: 4 O of SrBi₂Ta₂O₉ (from Bi to Nb) and 2 Bi of SrBi₂Ta₂O₉ (from O to Nb)."]}, "run_times": ["structure search with the learned potential PET-MAD and D3 (228 atoms): 726 s on 16 vCPUs (Intel Xeon).", "r²SCAN+rVV10 potentials and edges of a bulk crystal in our DFT code (28 atoms): 16 s on 16 vCPUs (AMD EPYC).", "HSE06 band edges of a bulk crystal in our DFT code (28 atoms): 33 s on 60 vCPUs (AMD EPYC).", "r²SCAN+rVV10 relaxation of a slab in our DFT code, 3 runs (60 to 228 atoms): 125 to 3,324 s each on 16 vCPUs (AMD EPYC).", "r²SCAN+rVV10 single point of a slab in our DFT code (228 atoms): 451 s on 60 vCPUs (Intel Xeon).", "r²SCAN+rVV10 single point of a slab in our DFT code, 2 runs (60 to 168 atoms): 138 to 619 s each on 16 vCPUs (Intel Xeon)."]}